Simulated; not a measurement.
{"formula": "Sr2NiGe2", "space_group": "C2/m", "property": "Bader charges", "method": {"name": "r²SCAN, with Bader's analysis of the density", "program": "our DFT code", "known_error": "In our tests on over 100 crystals, our DFT code's and VASP's mean charges of an element differed by 0.01 e in the median, and by about 0.3 e at most, in perchlorates, where our DFT code's match a calculation with all the electrons."}, "notes": ["Sites are numbered by element in the order of the structure's list, and are given only where an element's atoms differ by 0.05 e or more.", "A Bader charge is not an oxidation state: in a salt it's usually smaller, and in an alloy it also counts how the atoms share the space.", "Our own script averages the atoms' charges, and gives any maximum of the density on a bond between two like atoms of a non-metal or metalloid to those atoms.", "Electrons between the atoms, as in an electride, count as an atom's unless the density has a maximum there."], "values": {"mean_charges_e": {"Sr": 1.31, "Ni": -0.57, "Ge": -1.02}, "charges_of_unlike_sites_e": {"Ge1": -0.71, "Ge2": -1.33}, "mean_basin_volumes_Å3": {"Sr": 20.6, "Ni": 19.3, "Ge": 30.2}}, "structure": {"cell": {"a": 11.754, "b": 4.332, "c": 10.831, "beta": 118.74}, "sites": [["Sr", "4i", -0.0002, 0, 0.3376], ["Sr", "4i", 0.1873, 0, 0.1082], ["Ni", "4i", 0.2895, 0, 0.652], ["Ge", "4i", 0.3072, 0, 0.4349], ["Ge", "4i", 0.4984, 0, 0.1226]], "relaxed_in": "r²SCAN", "starting_structure": "a guess, made by putting other elements into a structure that a learned potential had relaxed, and scaling its cell"}, "ground_state": {"method": "r²SCAN", "program": "our DFT code", "energy_above_hull_meV_per_atom": 93, "magnetic_order": "none"}, "run_times": {"this_property": ["Our DFT code, r²SCAN single point with Bader charges (10 atoms, 432 k-points): 20 s on 16 vCPUs (AMD EPYC)."]}}